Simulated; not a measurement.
{"formula": "CsPtAtO6", "space_group": "P312", "property": "Bader charges", "method": {"name": "r²SCAN, with Bader's analysis of the density", "program": "our DFT code", "known_error": "In our tests on over 100 crystals, our DFT code's and VASP's mean charges of an element differed by 0.01 e in the median, and by about 0.3 e at most, in perchlorates, where our DFT code's match a calculation with all the electrons."}, "notes": ["A Bader charge is not an oxidation state: in a salt it's usually smaller, and in an alloy it also counts how the atoms share the space.", "Our own script averages the atoms' charges, and gives any maximum of the density on a bond between two like atoms of a non-metal or metalloid to those atoms.", "The values leave out spin–orbit coupling.", "The remaining notes are on the crystal's structure and ground state.", "Nearly all the compounds of At from which the hull is built are copies of like elements' compounds, so a missing competing phase is likelier than usual.", "Spin–orbit coupling, left out unless a result names it, is strong in At. In our r²SCAN tests it raised four astatides' formation energies by 0.2 eV per At atom, lowered KAtF₄'s by as much, and narrowed the astatides' gaps by up to 0.9 eV.", "In our tests on compounds of Rh, Ir, Pd, Pt or Au with oxygen or a halogen, the gap in r²SCAN was typically 30 to 50% narrower than HSE06's, which may itself be too wide.", "With spin–orbit coupling a gap in r²SCAN is usually too narrow, so it needn't be nearer the real one than the gap without."], "structure": {"cell": {"a": 5.346, "c": 6.842}, "sites": [["Cs", "1a", 0, 0, 0], ["Pt", "1d", "1/3", "2/3", 0.5], ["At", "1f", "2/3", "1/3", 0.5], ["O", "6l", 0.0095, 0.3726, 0.661]], "relaxed_in": "r²SCAN", "starting_structure": "a guess, made by putting other elements into another crystal's structure, with its cell estimated from like compounds, by learned potentials and a fit to DFT's volumes"}, "values": {"mean_charges_e": {"Cs": 0.93, "Pt": 1.75, "At": 3.05, "O": -0.96}, "mean_basin_volumes_Å3": {"Cs": 37.1, "Pt": 12.2, "At": 12.8, "O": 15.8}}, "ground_state": {"method": "r²SCAN", "program": "our DFT code", "energy_above_hull_meV_per_atom": 73, "magnetic_order": "none"}, "notes_on_the_results": {"notes": ["The basins leave out 7% of the cell, where the density is under 0.001 electrons per bohr³."]}, "run_times": {"this_property": ["Our DFT code, r²SCAN single point with Bader charges (9 atoms, 294 k-points): 31 s on 4 vCPUs (Intel Xeon)."]}}